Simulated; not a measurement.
{"material": "amorphous La₄₉Si₄₅Ti₆ oxide", "family": "silicate, aluminate and oxynitride glasses", "design": {"Al": 0, "Mg": 0, "Sr": 0, "La": 49, "Y": 0, "Sc": 0, "Ta": 0, "Ti": 6, "nitrogen": 0}, "nominal_atomic_percent": {"La": 17.79, "Si": 16.33, "Ti": 2.18, "O": 63.7}, "method": "One small cell of this glass, which a learned potential quenched from the melt. r²SCAN in the DFT code relaxed the atoms without spin, in a cell whose volume the potential had set, and HSE06 was run on the result. A gap lies between a cell's highest filled and lowest empty levels at Γ, so tail and defect states count. The formation energy is from the elements' crystals and O₂ and N₂ molecules, with no correction. The quench is many orders of magnitude faster than any real melt's, and the glass has no hydrogen or pores, so a deposited film may be denser or lighter. This composition may crystallise or unmix when it is really melted.", "check_against_measurements": "None of these values has been checked against measurements.", "atoms_in_the_cell": {"La": 14, "O": 51, "Si": 13, "Ti": 2}, "shows_crystalline_order": false, "formation_energy_ev_per_atom": -3.373, "r2scan_gap_ev": 3.902, "hse06_gap_ev": 5.215, "relaxation": {"converged": true, "steps": 8, "energy_change_ev": -0.163, "largest_force_left_ev_per_angstrom": 0.053}, "structure_from_the_learned_potential": {"cubic_cell_side_angstrom": 10.553, "positions_angstrom": {"La": [[7.482, 10.123, 10.368], [0.458, 6.49, 1.151], [3.209, 5.31, 4.136], [10.411, 8.235, 8.142], [6.863, 7.694, 2.734], [8.156, 1.046, 4.081], [5.953, 3.825, 2.416], [4.194, 1.719, 5.378], [9.01, 4.573, 7.251], [1.625, 9.458, 3.954], [0.218, 1.505, 8.945], [5.916, 8.834, 6.809], [2.012, 2.362, 1.713], [3.753, 9.577, 10.32]], "O": [[9.125, 6.598, 9.13], [1.174, 6.721, 4.068], [10.487, 6.365, 6.531], [7.294, 9.23, 4.575], [0.978, 0.171, 1.957], [3.721, 2.384, 7.535], [8.406, 3.191, 2.829], [9.799, 10.014, 4.834], [6.846, 2.984, 8.197], [7.44, 7.69, 0.339], [4.98, 6.267, 2.08], [2.046, 10.048, 8.558], [8.259, 2.424, 6.118], [5.933, 1.43, 3.094], [3.856, 10.487, 3.594], [2.067, 2.714, 9.906], [3.871, 9.947, 6.448], [10.422, 8.453, 2.046], [2.108, 3.638, 5.15], [0.107, 4.182, 2.073], [5.666, 9.551, 9.096], [4.92, 3.569, 9.982], [8.703, 5.48, 0.937], [3.063, 5.196, 8.292], [2.543, 5.549, 1.554], [4.03, 6.814, 10.174], [6.895, 5.28, 9.569], [7.167, 5.689, 6.458], [1.484, 7.003, 9.521], [3.743, 3.347, 2.905], [0.333, 2.639, 6.877], [7.278, 3.001, 0.325], [9.202, 7.456, 4.498], [9.58, 3.724, 9.426], [3.405, 7.889, 7.924], [5.264, 4.245, 5.013], [10.15, 1.982, 0.641], [6.333, 0.766, 6.523], [1.445, 8.787, 6.329], [7.016, 5.579, 3.738], [8.469, 8.694, 6.827], [8.344, 0.858, 8.399], [5.725, 9.689, 1.674], [3.012, 8.135, 1.579], [8.711, 10.431, 1.929], [9.787, 4.917, 4.532], [10.032, 9.817, 10.292], [10.522, 2.467, 4.132], [1.846, 1.054, 5.191], [3.982, 0.938, 1.153], [5.209, 6.924, 5.137]], "Si": [[10.196, 9.942, 1.396], [3.663, 6.681, 1.238], [4.878, 0.349, 2.407], [9.814, 3.757, 3.402], [6.207, 5.599, 5.179], [1.054, 2.44, 5.443], [10.397, 6.403, 4.928], [7.432, 1.678, 7.309], [2.665, 9.27, 7.244], [6.482, 3.693, 9.617], [8.757, 8.853, 5.24], [2.95, 6.652, 8.932], [8.002, 6.306, 10.247]], "Ti": [[3.395, 3.436, 8.879], [9.174, 3.47, 0.607]]}}, "structure_relaxed_by_dft": {"cubic_cell_side_angstrom": 10.553, "positions_angstrom": {"La": [[7.488, 10.185, 10.397], [0.5, 6.512, 1.189], [3.219, 5.333, 4.19], [10.421, 8.229, 8.126], [6.822, 7.654, 2.741], [8.17, 1.045, 4.083], [5.95, 3.817, 2.439], [4.194, 1.755, 5.361], [9.001, 4.577, 7.238], [1.608, 9.487, 3.939], [0.218, 1.508, 8.936], [5.91, 8.844, 6.835], [2.062, 2.442, 1.685], [3.751, 9.543, 10.345]], "O": [[9.138, 6.627, 9.156], [1.14, 6.7, 4.008], [10.485, 6.359, 6.501], [7.276, 9.215, 4.576], [1.013, 0.225, 1.929], [3.705, 2.432, 7.555], [8.403, 3.181, 2.831], [9.781, 10.009, 4.855], [6.793, 2.981, 8.187], [7.419, 7.68, 0.356], [4.966, 6.179, 2.076], [2.009, 10.048, 8.526], [8.237, 2.46, 6.132], [5.931, 1.415, 3.115], [3.832, 10.49, 3.585], [2.094, 2.716, 9.882], [3.884, 9.979, 6.452], [10.515, 8.505, 2.059], [2.098, 3.663, 5.197], [0.116, 4.147, 2.084], [5.677, 9.57, 9.127], [4.911, 3.624, 9.995], [8.714, 5.482, 0.949], [3.064, 5.23, 8.24], [2.558, 5.424, 1.459], [4.055, 6.807, 10.167], [6.936, 5.262, 9.564], [7.156, 5.664, 6.458], [1.517, 7.048, 9.523], [3.746, 3.316, 2.968], [0.314, 2.675, 6.89], [7.273, 2.957, 0.298], [9.19, 7.463, 4.475], [9.566, 3.721, 9.425], [3.453, 7.93, 7.944], [5.274, 4.206, 4.994], [10.114, 1.969, 0.616], [6.346, 0.765, 6.505], [1.491, 8.741, 6.302], [7.01, 5.576, 3.74], [8.466, 8.67, 6.82], [8.333, 0.879, 8.4], [5.706, 9.672, 1.698], [2.981, 8.011, 1.62], [8.754, 10.445, 1.941], [9.743, 4.93, 4.513], [10.039, 9.815, 10.289], [10.489, 2.479, 4.179], [1.839, 1.078, 5.222], [4.013, 0.946, 1.144], [5.178, 6.868, 5.123]], "Si": [[10.232, 9.972, 1.386], [3.662, 6.591, 1.214], [4.875, 0.349, 2.416], [9.801, 3.755, 3.404], [6.199, 5.565, 5.184], [1.044, 2.465, 5.468], [10.378, 6.406, 4.898], [7.42, 1.689, 7.304], [2.675, 9.287, 7.237], [6.478, 3.69, 9.609], [8.735, 8.842, 5.236], [2.973, 6.673, 8.921], [8.013, 6.31, 10.266]], "Ti": [[3.403, 3.483, 8.867], [9.162, 3.448, 0.588]]}}, "run_times": ["a learned potential's quench at 7 K/ps in LAMMPS, 4 melts to a run, 4 runs (397 to 402 atoms): 2,905 to 3,108 s each on 4 vCPUs (AMD EPYC).", "a learned potential's quench of 6 small cells in LAMMPS (80 atoms): 340 s on 4 vCPUs (AMD EPYC).", "r²SCAN relaxation, 6 runs (77 to 80 atoms): 44 to 117 s each on 16 vCPUs (Intel Xeon).", "r²SCAN single point, 6 runs (77 to 80 atoms): 9 to 20 s each on 16 vCPUs (Intel Xeon).", "HSE06 single point, 6 runs (77 to 80 atoms): 23 to 45 s each on 16 vCPUs (Intel Xeon)."]}